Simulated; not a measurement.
{"reaction": "WH3(O)Cl + BH3 → WH4(O) + BH2Cl", "what": "Exchange of ligands in the gas: Cl on W changes places with H on the B of BH3.", "about": "One reaction of two uncharged molecules in the gas. The first is a precursor for atomic layer or chemical vapour deposition, a fragment of one or the product of its earlier exchanges, and the other a co-reactant, etchant, by-product or radical that it may meet. Such reactions run where doses overlap, and are only analogues of those on a surface. The reaction was listed by rule, so the same pair may react faster in another way, and its molecules may never have been made. Each is taken as a monomer, though some, such as BH3 and many of Al's, dimerise. Formulas show which atoms are joined, and no multiple bonds.", "method": {"program": "PySCF 2.15.1, in Gaussian basis sets with density fitting. Elements beyond Kr have scalar-relativistic core potentials, and lighter ones no relativity.", "search": "The learned potential OrbMol-v2 searched each molecule's shapes, conformers and spins. It sought the path from random guesses with the bonds half made, and by drawing the free molecules together, and followed each saddle down on both sides. Isomers of one complex are taken to interconvert freely.", "structures": "The lowest few forms of each molecule and the lowest path's saddles were relaxed in ωB97X-D3(BJ), in def2-TZVP with def2-SVP on C and H. So were that path's intermediates, and the reactants' complex and the deepest one where the potential binds them by over 34 kJ/mol, in one whole spin. That functional also gave the harmonic vibrations (by finite differences), the dipoles, the Mayer bond orders and the Hirshfeld charges, whose free atoms are spherical, spin-restricted Hartree–Fock ones. A structure that is marked as repeated is ωB97X-V's instead, as are its vibrations.", "energies": "Single points on those structures in def2-TZVPD, with no counterpoise correction. ωB97M-V is the main method, and each molecule has the spin that is lowest in it. Open shells are unrestricted, and so is a singlet saddle, pair's complex or molecule with a partly filled d shell, where ωB97X-D3(BJ) finds that lower. Those states were tested for stability only in that functional, from which the others start. The d⁰ molecules of Cr, Ru and Os were tested too, unless a doubt says otherwise, but are taken as open shells only where all four functionals prefer that by 8 kJ/mol or more, since exact exchange favours it. Other singlet molecules are restricted and untested. r²SCAN has no exact exchange, and usually puts barriers too low. Spin–orbit coupling is left out, but for the levels of free O, OH and halogen atoms, which are from separate first-order PBE0 runs in our DFT code.", "CCSD(T)": "On restricted Hartree–Fock orbitals with a frozen core, in def2-TZVPP, plus MP2's change on going to def2-QZVPP. It isn't extrapolated to a complete basis. Transition metals' outer s and p shells, and the d shells of Ga to Br and In to I, are correlated in these valence bases with no counterpoise correction, which overbinds their saddles and complexes (by up to 26 kJ/mol, or 39%, in a few tests in MP2).", "thermal_terms": "Ideal gases at 1 bar, of rigid rotors with unscaled harmonic vibrations, each in one conformer. The entropy of modes under about 100 cm⁻¹ is damped by Grimme's formula. All the methods share these terms.", "rates": "Transition-state theory from the free reactants over each saddle, with Eckart's tunnelling. That is in series with their meeting, as hard spheres 5 Å across, and with the products' parting, by detailed balance with such a meeting (or for a single product, with its falling apart at kT/h). They're forward rates, in the limit of high pressure, with any complex in a steady state. An error of 10 kJ/mol changes one eightfold at 300 °C. The shared entropies' error can be tenfold too, and isn't in the spread."}, "known_errors": ["Against measurements on small molecules, ωB97M-V missed three of our five marks. Its reaction enthalpies are off by 7 kJ/mol on average (8%) in 27 cases with no transition metal, which passed, and by 20 (24%) in 14 with one, which missed. Its 16 rates of abstraction are off threefold on average, which passed. Its 12 other rates are off twentyfold, and their changes between like cases by 106%, which missed. The worst are its only two of transition metals: Ti(NMe2)4 with NH3 is ten million times too slow, for no known reason, and Fe(CO)4 with H2, which changes spin, 20,000 times too fast. Its 20 activation energies are off by 7 kJ/mol (42%), which missed. In that order CCSD(T), which lacks that Ti case, is off by 6%, 16%, elevenfold, eightfold and 21%. Four more cases have no calculated rate. Nearly all the rates are of silanes and germanes, and none is of Mo, W, Ru, Rh or Ir, nor of an exchange between centres, a silylation, an addition to an oxo or a transfer of O.", "In 47 random cases with a rate, most of them small, a separate search from other random starts gave one over ten times higher in 1 (2%), by 300,000 times, and over ten times lower in 2.", "DFT refines only the potential's lowest saddle for a stage, unless that fails. "], "molecules": {"WH3(O)Cl": {"spin": "singlet", "reacting_bonds": ["W–Cl 2.27 Å, order 1.09"], "charges_e": ["W +0.56"], "dipole_D": 1.35, "symmetry_number": 1}, "BH3": {"spin": "singlet", "reacting_bonds": ["B–H 1.20 Å, order 0.98"], "charges_e": ["B +0.18"], "dipole_D": 0.0, "symmetry_number": 6}, "WH4(O)": {"spin": "singlet", "reacting_bonds": ["W–H 1.78 Å, order 0.95"], "charges_e": ["W +0.59"], "dipole_D": 1.81, "symmetry_number": 1}, "BH2Cl": {"spin": "singlet", "reacting_bonds": ["B–Cl 1.74 Å, order 1.32"], "charges_e": ["B +0.17"], "dipole_D": 0.64, "symmetry_number": 2}}, "reaction_enthalpy_at_298_K_kJ_mol": {"ωB97M-V": 92.9, "PW6B95-D3(BJ)": 95.0, "PBE0-D3(BJ)": 93.4, "r²SCAN-D4": 98.7, "CCSD(T)": 100.5, "range": "7.6 kJ/mol, 8% of their mean size", "signs": "agree"}, "of_which_zero_point_kJ_mol": -2.1, "reaction_entropy_at_298_K_J_mol_K": 17.3, "ωB97M-V_reaction_free_energy_at_1_bar_kJ_mol": {"100 °C": 86.4, "200 °C": 84.8, "300 °C": 83.2, "400 °C": 81.6}, "paths": [{"whole_spin": "singlet", "tries": 64, "path": "The lowest found. A lower one may exist.", "stages": [{"no_barrier": "On the potential the free reactants can fall together into an intermediate with both the old and the new bonds with no barrier. ωB97X-D3(BJ) single points at 24 places on that approach, from +1 to -110 kJ/mol over those molecules in their lowest spins, show none over 4 kJ/mol, though one between two of them wouldn't show, and that functional and basis tend to bind more than ωB97M-V does."}, {"no_barrier": "On the potential the free products can fall together into an intermediate with both the old and the new bonds with no barrier. ωB97X-D3(BJ) single points at 20 places on that approach, from +1 to -232 kJ/mol over those molecules in their lowest spins, show none over 4 kJ/mol, though one between two of them wouldn't show, and that functional and basis tend to bind more than ωB97M-V does."}], "lowest_complexes_found": [{"what": "an intermediate with both the old and the new bonds", "enthalpy_over_the_free_reactants_at_298_K_kJ_mol": {"ωB97M-V": -96.5, "PW6B95-D3(BJ)": -104.3, "PBE0-D3(BJ)": -110.1, "r²SCAN-D4": -104.3, "range": "13.6 kJ/mol, 13% of their mean size", "signs": "agree"}, "entropy_at_298_K_J_mol_K": -152.9, "parting": ["W–Cl 2.49 Å, order 0.48", "B–H 1.28 Å, order 0.65"], "forming": ["W–H 1.94 Å, order 0.30", "B–Cl 1.92 Å, order 0.82"], "other_bonds_between_the_two": ["W–B 2.36 Å, order 0.31"], "charge_on_the_first_reactants_atoms_e": 0.07}]}], "rates": {"no_saddle": "The methods enter only by the reaction's free energy, so their agreement says nothing of the rate's error.", "°C": [100, 200, 300, 400], "log10_rate_constant_cm3_per_molecule_and_s": {"ωB97M-V": [-21.5, -18.8, -16.9, -15.7], "PW6B95-D3(BJ)": [-21.8, -19.0, -17.1, -15.8], "PBE0-D3(BJ)": [-21.6, -18.8, -17.0, -15.7], "r²SCAN-D4": [-22.4, -19.4, -17.5, -16.1], "CCSD(T)": [-22.6, -19.6, -17.6, -16.2], "range": [1.1, 0.8, 0.7, 0.5]}, "ωB97M-V_log10_chance_per_collision": [-12.3, -9.6, -7.8, -6.6], "ωB97M-V_limited_at_300_°C_by": "the products' parting, so this is only a ceiling, and the need to line up can make the real rate far lower"}, "doubts": ["Some of these results are doubtful; see the notes after them."], "notes_on_the_results": {"doubts": ["At 100 °C and 1 bar a complex's free energy in ωB97M-V is 69 kJ/mol under both the free reactants' and the products'. So once collisions have cooled it the pair can be held there, and the products may come far more slowly than this rate, which counts only free reactants."]}, "run_times": ["search over shapes, conformers and spins, with the learned potential OrbMol-v2, 4 runs (4 to 6 atoms): 12 to 17 s each on 4 vCPUs (AMD EPYC, Intel Xeon).", "ωB97X-D3(BJ) relaxations and vibrations, and single points in four functionals, in PySCF, 4 runs (4 to 6 atoms): 14 to 121 s each on 4 vCPUs (AMD EPYC).", "search for forms with the ligands in other places, with the learned potential OrbMol-v2, 2 runs (6 atoms): 27 to 30 s each on 4 vCPUs (AMD EPYC, Intel Xeon).", "ωB97X-D3(BJ) relaxations and vibrations, and single points in four functionals, in PySCF, 2 runs (6 atoms): 46 to 85 s each on 8 vCPUs (AMD EPYC).", "search for a reaction's path, with the learned potential OrbMol-v2 (10 atoms): 227 s on 16 vCPUs (AMD EPYC).", "ωB97X-D3(BJ) single points along a path, in PySCF, 2 runs (10 atoms): 108 to 132 s each on 8 vCPUs (AMD EPYC).", "ωB97X-D3(BJ) relaxation of a complex, its vibrations, and single points in four functionals, in PySCF, 2 runs (10 atoms): 307 to 354 s each on 8 vCPUs (AMD EPYC).", "ωB97X-V relaxation of a complex, its vibrations, and single points in four functionals, in PySCF (10 atoms): 581 s on 16 vCPUs (Intel Xeon).", "CCSD(T) in a triple-zeta basis, and MP2 in that and a quadruple-zeta one, in PySCF (6 atoms): 113 s on 8 vCPUs (AMD EPYC).", "CCSD(T) in a triple-zeta basis, and MP2 in that and a quadruple-zeta one, in PySCF, 3 runs (4 to 6 atoms): 5 to 54 s each on 4 vCPUs (AMD EPYC)."]}